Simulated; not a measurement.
{"formula": "Ag4CdSi2S7", "space_group": "Cc", "property": "Bader charges", "method": {"name": "r²SCAN, with Bader's analysis of the density", "program": "our DFT code", "known_error": "In our tests on over 100 crystals, our DFT code's and VASP's mean charges of an element differed by 0.01 e in the median, and by about 0.3 e at most, in perchlorates, where our DFT code's match a calculation with all the electrons."}, "notes": ["Sites are numbered by element in the order of the structure's list, and are given only where an element's atoms differ by 0.05 e or more.", "A Bader charge is not an oxidation state: in a salt it's usually smaller, and in an alloy it also counts how the atoms share the space.", "Our own script averages the atoms' charges, and gives any maximum of the density on a bond between two like atoms of a non-metal or metalloid to those atoms.", "The remaining notes are on the crystal's structure and ground state.", "r²SCAN puts Cu's and Ag's filled d levels too high, so such a compound's gap is typically 0.6 to 1.1 eV too narrow, and can close."], "values": {"mean_charges_e": {"Ag": 0.45, "Cd": 0.97, "Si": 2.66, "S": -1.16}, "charges_of_unlike_sites_e": {"S1": -1.12, "S2": -1.12, "S3": -1.15, "S4": -1.26, "S5": -1.14, "S6": -1.14, "S7": -1.16}, "mean_basin_volumes_Å3": {"Ag": 21.4, "Cd": 20.0, "Si": 6.0, "S": 26.7}}, "structure": {"cell": {"a": 17.219, "b": 6.712, "c": 10.566, "beta": 93.35}, "sites": [["Ag", "4a", 0, 0.1034, 0], ["Ag", "4a", 0.0675, 0.2875, 0.3618], ["Ag", "4a", 0.219, 0.3033, 0.077], ["Ag", "4a", 0.2705, 0.1688, 0.46], ["Cd", "4a", 0.426, 0.1659, 0.1719], ["Si", "4a", 0.1362, 0.1856, 0.7157], ["Si", "4a", 0.3457, 0.3276, 0.7883], ["S", "4a", 0.0475, 0.3237, 0.8185], ["S", "4a", 0.1088, 0.1121, 0.1717], ["S", "4a", 0.1591, 0.3472, 0.5535], ["S", "4a", 0.2416, 0.1769, 0.8528], ["S", "4a", 0.3173, 0.3661, 0.2633], ["S", "4a", 0.3861, 0.1952, 0.6218], ["S", "4a", 0.4312, 0.2795, 0.9381]], "relaxed_in": "r²SCAN", "starting_structure": "a guess, made by putting other elements into another crystal's structure, and relaxing or resizing it with learned potentials"}, "ground_state": {"method": "r²SCAN", "program": "our DFT code", "energy_above_hull_meV_per_atom": 5, "magnetic_order": "none"}, "run_times": {"this_property": ["Our DFT code, r²SCAN single point with Bader charges (28 atoms, 72 k-points): 26 s on 16 vCPUs (AMD EPYC)."]}}